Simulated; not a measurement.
{"subject": "Segregation of S to the Σ11 (332)[1-10] symmetric tilt boundary of Cu (fcc)", "series": ["Guests at the Σ11 (332)[1-10] symmetric tilt boundary of Cu (fcc), in which the guest changes", "S at the grain boundaries of Cu (fcc), in which the boundary changes", "S at the Σ11 (332)[1-10] symmetric tilt boundary of fcc metals, in which the host changes"], "method": "Plane-wave PAW r²SCAN, at a cutoff of 450 eV, with no spin–orbit coupling, zero-point energy or entropy. The periodic cell has 248 sites and one guest for every 1.20 nm² of the boundary, 10.1 Å from its images. Its size is fixed, and its second boundary, whose atoms are held, is 12.1 Å away. The learned potential PET-MAD proposed forms at the boundary from 68 starts. r²SCAN relaxed 7 of those forms, mostly the likeliest to be lowest. The perfect crystal, in a cell of 108 sites, was searched likewise. The starts had the guest both on sites and in holes, and an atom that it replaces goes to the perfect crystal. A guest beside a vacancy wasn't tried, and a large one may lie lower there. Relaxations ran to 0.015 eV/Å, looser than the program's default, on 4 k-points with a Gaussian smearing of 0.25 eV. Each energy is a single point on 21 k-points, at a smearing of 0.15 eV, with a search for lower electronic states, extrapolated to no smearing. In those the program solves a few k-points and interpolates to the rest, which isn't its default, and the search's trials take a coarser mesh. The other cells' meshes are about as dense. The other methods are such single points on r²SCAN's lowest structures, scaled to their own volume of Cu: PBEsol (360 eV, lengths × 0.9964) and RPBE (360 eV, lengths × 1.0269). Neighbours are an element's atoms up to 1.25 times as far as its nearest. A segregation energy is a form's energy less that of the guest's lowest form in the perfect crystal, so a negative one means that the boundary binds it. Whether the guest would dissolve or precipitate isn't tested.", "known_errors": "In our tests on 14 cases in metals, twice the area moved the lowest segregation energy by 0.04 eV on average (6% of the mean size, and at most 0.20 eV), and the change in the work of separation by 0.05 eV on average (5% of the mean size, and at most 0.39 eV). Harder searches on other potentials found a form over 0.05 eV lower, in the bulk or at the boundary, in none of 40 random cases, and on the faces in 1 of 40.", "lab_check": "This sort missed its lab check, of segregation energies in metals. Differences between guests' enthalpies in one metal were off by 0.43 eV, or 139% of their measured size. The median of three of our higher-energy boundaries stood for a polycrystal. Ours is the lowest site's energy at 0 K, while a measurement is made hot, and averages over many sites.", "clean_boundary": {"method": "r²SCAN", "crystal": "fcc", "sigma": 11, "disorientation_deg": 50.48, "energy_J_m2": 0.771, "excess_volume_A": 0.24, "work_of_separation_J_m2": 2.65, "roomiest_hole_radius_A": 2.02, "roomiest_hole_radius_in_the_bulk_A": 1.79, "repeat_in_coincidence_cells": 1, "found_by": "A search of 1,352 trials on interatomic potentials, ranked by the learned PET-MAD, varied the grains' slide, the boundary's number of atoms and its repeat, at the crystal's composition. r²SCAN relaxed the lowest candidates, and this is the lowest of those that ended soundly, or the simplest that ties with it."}, "in_the_perfect_crystal": [{"form": "in place of Cu", "r²SCAN": {"site_without_the_guest": {"neighbours": "12 Cu at a mean 2.53 Å", "Voronoi_volume_A3": 11.4}, "guest_to_neighbours_A": {"Cu": [2.55, 2.55, 2.55, 2.56, 2.56, 2.56, 2.56, 2.56, 2.57, 2.57, 2.57, 2.57]}, "guest_Voronoi_volume_A3": 11.9, "largest_move_of_the_host_A": 0.04, "guest_Bader_charge_e": -0.75}}, {"form": "interstitial", "r²SCAN": {"nearest_site_of_the_clean_cell_A": 1.5, "guest_to_neighbours_A": {"Cu": [2.08, 2.12, 2.13, 2.14, 2.16, 2.23]}, "guest_Voronoi_volume_A3": 9.6, "largest_move_of_the_host_A": 0.58, "guest_Bader_charge_e": -0.8, "above_the_lowest_eV": 1.96}}], "at_the_boundary": [{"form": "interstitial, 0.5 Å from the plane", "such_places_per_nm2": 6.67, "r²SCAN": {"nearest_site_of_the_clean_cell_A": 2.0, "guest_to_neighbours_A": {"Cu": [2.23, 2.24, 2.24, 2.29, 2.29, 2.29, 2.35, 2.35]}, "guest_Voronoi_volume_A3": 10.3, "largest_move_of_the_host_A": 0.32, "guest_Bader_charge_e": -0.83, "segregation_energy_eV": -0.68}}, {"form": "in place of Cu, 1.1 Å from the plane", "such_places_per_nm2": 6.67, "r²SCAN": {"site_without_the_guest": {"neighbours": "11 Cu at a mean 2.56 Å", "Voronoi_volume_A3": 12.4}, "guest_to_neighbours_A": {"Cu": [2.33, 2.34, 2.34, 2.41, 2.41, 2.57, 2.58, 2.71]}, "guest_Voronoi_volume_A3": 12.6, "largest_move_of_the_host_A": 0.2, "guest_Bader_charge_e": -0.75, "segregation_energy_eV": -0.67}}, {"form": "in place of Cu, 0.6 Å from the plane", "such_places_per_nm2": 6.67, "r²SCAN": {"site_without_the_guest": {"neighbours": "10 Cu at a mean 2.46 Å", "Voronoi_volume_A3": 11.5}, "guest_to_neighbours_A": {"Cu": [2.32, 2.37, 2.44, 2.44, 2.46, 2.46, 2.48, 2.48, 2.58, 2.59]}, "guest_Voronoi_volume_A3": 11.5, "largest_move_of_the_host_A": 0.12, "guest_Bader_charge_e": -0.79, "segregation_energy_eV": -0.67}}, {"form": "in place of Cu, 0.9 Å from the plane (the roomiest site)", "such_places_per_nm2": 6.67, "r²SCAN": {"site_without_the_guest": {"neighbours": "12 Cu at a mean 2.63 Å", "Voronoi_volume_A3": 12.9}, "guest_off_that_site_A": 0.77, "guest_to_neighbours_A": {"Cu": [2.33, 2.42, 2.43, 2.43, 2.43, 2.57, 2.63, 2.64]}, "guest_Voronoi_volume_A3": 13.7, "largest_move_of_the_host_A": 0.14, "guest_Bader_charge_e": -0.73, "segregation_energy_eV": -0.54}}, {"form": "in place of Cu, 2.4 Å from the plane", "such_places_per_nm2": 6.67, "r²SCAN": {"site_without_the_guest": {"neighbours": "11 Cu at a mean 2.50 Å", "Voronoi_volume_A3": 11.5}, "guest_off_that_site_A": 0.31, "guest_to_neighbours_A": {"Cu": [2.33, 2.34, 2.42, 2.42, 2.45, 2.46, 2.57, 2.6, 2.81, 2.89, 2.9]}, "guest_Voronoi_volume_A3": 12.1, "largest_move_of_the_host_A": 0.09, "guest_Bader_charge_e": -0.76, "segregation_energy_eV": -0.46}}, {"form": "in place of Cu, 0.7 Å from the plane", "such_places_per_nm2": 6.67, "r²SCAN": {"site_without_the_guest": {"neighbours": "12 Cu at a mean 2.55 Å", "Voronoi_volume_A3": 11.8}, "guest_off_that_site_A": 0.58, "guest_to_neighbours_A": {"Cu": [2.34, 2.35, 2.37, 2.37, 2.57, 2.6, 2.6, 2.83, 2.85]}, "guest_Voronoi_volume_A3": 12.9, "largest_move_of_the_host_A": 0.22, "guest_Bader_charge_e": -0.75, "segregation_energy_eV": -0.38}}, {"form": "in place of Cu, 3.0 Å from the plane (the tightest site)", "such_places_per_nm2": 6.67, "r²SCAN": {"site_without_the_guest": {"neighbours": "12 Cu at a mean 2.53 Å", "Voronoi_volume_A3": 11.4}, "guest_to_neighbours_A": {"Cu": [2.47, 2.47, 2.48, 2.48, 2.56, 2.57, 2.59, 2.6, 2.6, 2.6, 2.67, 2.68]}, "guest_Voronoi_volume_A3": 11.9, "largest_move_of_the_host_A": 0.09, "guest_Bader_charge_e": -0.75, "segregation_energy_eV": 0.01}}], "lowest_form": {"segregation_energy_eV": {"r²SCAN": -0.68, "PBEsol": -0.63, "RPBE": -0.58}, "agreement": "The methods agree on the sign. In r²SCAN, PBEsol and RPBE the boundary binds the guest. They span 0.10 eV, or 15% of the largest."}, "cohesion": {"method": "The cell is parted at the weakest cut that was found for the clean boundary (others may be as weak) by 13 Å of vacuum, with a dipole correction, and relaxed. The change in the work of separation is the guest's energy on the faces less that in its lowest form at the boundary (Rice and Wang's measure), so a positive one strengthens it and a negative one embrittles it. This is ideal brittle parting, with no plasticity, and it matters only as far as the guest gathers there. r²SCAN relaxed 3 of the potential's forms on the faces.", "lab_check": "This sort passed its lab check, of the sign of a guest's effect on cohesion in metals. Most of those measurements are loose, and the size of the change is unchecked.", "with_the_guest_in_its_lowest_form_on_or_just_under_either_face": {"form": "added, 0.3 Å beyond the outermost plane of a face", "r²SCAN": {"guest_to_neighbours_A": {"Cu": [2.31, 2.31, 2.36, 2.41, 2.41]}, "largest_move_of_the_host_A": 0.13, "guest_Bader_charge_e": -0.75, "change_in_work_function_eV": 0.09, "segregation_energy_eV": -2.53}, "change_in_work_of_separation_eV_per_guest": {"r²SCAN": -1.85, "PBEsol": -1.7, "RPBE": -1.6}, "at_this_coverage": {"r²SCAN": {"J_m2": -0.25, "percent_of_the_clean_work": -9.3}}, "agreement": "The methods agree on the sign. In r²SCAN, PBEsol and RPBE it lowers the work of separation of the boundary. They span 0.25 eV, or 14% of the largest."}, "with_the_guest_left_where_that_cut_finds_it": "the same form"}, "structure": {"about": "The lowest form at the boundary, relaxed in r²SCAN, in Å, from the guest outwards. The boundary is normal to z.", "cell": [[10.113, 0.0, 0.0], [5.057, 11.859, 0.0], [0.0, 0.0, 24.108]], "atoms": "S 0.00 0.00 0.00; Cu 0.00 -0.92 2.04; Cu -1.37 -0.30 -1.75; Cu 1.38 -0.29 -1.74; Cu 1.33 1.35 1.29; Cu -1.33 1.35 1.29; Cu 0.00 1.95 -1.21; Cu 1.32 -1.94 0.09; Cu -1.32 -1.94 0.10; Cu 0.00 -2.59 -1.94; Cu 2.55 -0.81 1.91; Cu -2.56 -0.81 1.91; Cu -2.55 1.90 -1.11; Cu 2.55 1.90 -1.11; Cu 0.00 0.75 -3.53; Cu 0.00 3.50 0.96; Cu 1.27 0.24 3.75; Cu -1.28 0.24 3.75; Cu 0.00 2.34 3.22; Cu 1.27 -3.05 2.23; Cu -1.28 -3.05 2.23; Cu 0.00 -4.06 0.18; Cu 2.55 -2.56 -1.92; Cu -2.55 -2.56 -1.92; Cu -3.82 -0.21 -1.58; Cu -3.81 1.23 1.08; Cu 3.81 1.23 1.08; Cu 3.83 -0.21 -1.57; Cu 3.80 -1.86 0.10; Cu -3.81 -1.87 0.10; Cu 1.26 -1.49 -3.85; Cu -1.27 -1.49 -3.85; Cu -1.27 4.07 -1.07; Cu 1.27 4.07 -1.07; Cu -2.54 3.47 0.95; Cu 2.54 3.47 0.95; Cu -2.55 0.77 -3.52; Cu 2.55 0.77 -3.52; Cu -1.27 2.89 -3.19; Cu 1.27 2.89 -3.19; Cu 0.00 -1.95 4.19; Cu 2.54 2.33 3.18; Cu -2.55 2.33 3.18; Cu 2.53 -4.04 0.17; Cu -2.54 -4.04 0.17; Cu 2.52 -1.93 4.14; Cu -2.53 -1.93 4.14; Cu 3.79 0.24 3.71; Cu -3.80 0.24 3.71; Cu 1.27 -4.79 -1.96; Cu -1.27 -4.79 -1.96; Cu -3.80 -3.02 2.21; Cu -5.06 -0.79 1.87; Cu 1.26 4.52 2.85; Cu -1.27 4.52 2.85; Cu 5.06 1.90 -1.10; Cu 0.00 -3.71 -4.10; Cu 3.79 -1.45 -3.79; Cu -3.79 -1.45 -3.79; Cu 3.80 4.09 -1.07; Cu 0.00 1.27 5.59; Cu 3.80 2.91 -3.17; Cu -3.80 2.90 -3.18; Cu 0.00 -0.39 -5.73; Cu 0.00 -5.17 2.53; Cu 0.00 5.10 -2.86; Cu 1.27 1.80 -5.43; Cu -1.26 1.80 -5.43; Cu 1.26 5.74 0.60; Cu -1.27 5.73 0.60; Cu -5.06 -2.53 -1.91; Cu 2.53 -3.70 -4.08; Cu -2.53 -3.70 -4.08; Cu 5.06 0.77 -3.49; Cu 5.06 3.46 0.95; Cu 1.27 -4.12 4.46; Cu -1.27 -4.12 4.46; Cu 2.53 1.27 5.58; Cu -2.54 1.27 5.58; Cu 1.27 3.40 5.10; Cu -1.27 3.40 5.10; Cu 2.53 -0.39 -5.72; Cu -1.27 -0.84 6.08; Cu 1.26 -0.85 6.08; Cu -2.53 -0.39 -5.72; Cu 2.53 -5.17 2.52; Cu -2.54 -5.17 2.52; Cu -2.53 5.11 -2.86; Cu 2.53 5.11 -2.86; Cu 5.05 2.31 3.14; Cu -3.80 -4.79 -1.97; Cu 0.00 3.97 -5.11; Cu -5.06 -4.04 0.16; Cu 3.80 4.52 2.85; Cu 1.26 -2.60 -6.04; Cu -1.27 -2.60 -6.04; Cu -5.06 -1.92 4.13; Cu -3.79 1.81 -5.42; Cu 3.80 1.81 -5.42; Cu 3.79 5.73 0.62; Cu -2.52 3.97 -5.10; Cu 2.53 3.97 -5.10; Cu 0.00 -3.05 6.39; Cu -3.79 -4.10 4.44; Cu 3.79 -0.85 6.05; Cu -3.79 -0.85 6.05; Cu 3.79 3.39 5.09; Cu 0.00 5.58 4.75; Cu -6.32 -3.02 2.21; Cu -5.06 -3.69 -4.07; Cu 2.53 -3.04 6.37; Cu -2.53 -3.04 6.37; Cu 1.27 -5.75 -4.69; Cu -1.27 -5.75 -4.69; Cu 3.79 -2.58 -6.01; Cu -3.79 -2.58 -6.01; Cu 6.32 4.09 -1.07; Cu 5.05 1.27 5.56; Cu -5.06 -0.38 -5.70; Cu -5.06 -5.15 2.51; Cu 5.06 5.12 -2.86; Cu 2.53 5.57 4.76; Cu -2.53 5.57 4.76; Cu 1.26 0.69 -7.63; Cu -1.27 0.69 -7.63; Cu 1.26 2.31 7.42; Cu -1.27 2.30 7.42; Cu 0.00 2.87 -7.34; Cu 0.00 0.25 8.01; Cu 0.00 -4.70 -6.53; Cu 0.00 -1.50 -7.94; Cu -6.32 -4.79 -1.97; Cu 5.06 3.97 -5.10; Cu 6.31 4.52 2.85; Cu 2.53 2.87 -7.34; Cu -2.53 2.87 -7.34; Cu 0.00 4.47 6.99; Cu -3.80 -5.75 -4.68; Cu 2.53 0.25 8.01; Cu -2.53 0.25 8.01; Cu 2.53 -4.70 -6.52; Cu -2.53 -4.70 -6.52; Cu 2.53 -1.49 -7.93; Cu -2.53 -1.49 -7.94; Cu 3.79 0.69 -7.62; Cu -3.80 0.69 -7.62; Cu 6.32 5.72 0.62; Cu 1.26 -5.22 6.68; Cu -1.27 -5.22 6.68; Cu -1.27 -1.98 8.29; Cu 1.26 -1.98 8.29; Cu 3.79 2.30 7.41; Cu -3.80 2.30 7.41; Cu -5.06 -3.03 6.36; Cu 2.53 4.47 7.00; Cu -2.53 4.47 7.00; Cu 1.26 5.06 -7.02; Cu -1.26 5.06 -7.02; Cu -6.32 -4.10 4.44; Cu 6.32 3.39 5.09; Cu 5.05 5.57 4.77; Cu 1.26 -3.65 -8.37; Cu -1.27 -3.65 -8.37; Cu -3.80 -5.21 6.67; Cu 3.79 -1.98 8.28; Cu -3.79 -1.98 8.28; Cu 5.06 2.87 -7.34; Cu 3.79 5.05 -7.02; Cu 5.05 0.25 8.00; Cu -5.06 -4.69 -6.51; Cu -5.06 -1.49 -7.92; Cu 0.00 -4.18 8.60; Cu 0.00 1.73 -9.56; Cu 5.05 4.46 6.99; Cu -6.32 -5.74 -4.68; Cu 0.00 3.32 9.23; Cu -3.80 -3.64 -8.35; Cu 2.53 -4.18 8.60; Cu -2.53 -4.18 8.60; Cu 1.26 -0.41 -9.84; Cu -1.27 -0.40 -9.84; Cu 2.53 1.73 -9.55; Cu -2.53 1.73 -9.55; Cu 1.26 3.93 -9.24; Cu -1.27 3.94 -9.24; Cu 2.53 3.31 9.23; Cu -2.53 3.31 9.23; Cu 0.00 -0.92 10.16; Cu 1.26 1.32 10.08; Cu -1.27 1.32 10.08; Cu 0.00 -2.62 -10.18; Cu 2.53 -0.92 10.16; Cu -2.53 -0.92 10.16; Cu 3.79 -0.41 -9.84; Cu -3.80 -0.41 -9.84; Cu 1.26 5.54 8.89; Cu -1.27 5.54 8.89; Cu -6.32 -5.21 6.67; Cu 0.00 -5.70 -8.95; Cu 6.32 5.05 -7.02; Cu 3.79 3.93 -9.24; Cu 2.53 -2.62 -10.18; Cu -2.53 -2.62 -10.18; Cu -5.06 -4.18 8.59; Cu 3.79 1.32 10.08; Cu -3.80 1.32 10.08; Cu 2.53 -5.70 -8.96; Cu -2.53 -5.70 -8.96; Cu 5.05 1.74 -9.55; Cu 5.05 3.31 9.23; Cu 1.26 -3.22 10.51; Cu -1.27 -3.22 10.51; Cu -6.32 -3.64 -8.36; Cu 3.79 5.54 8.90; Cu -5.06 -0.92 10.16; Cu -3.80 -3.22 10.51; Cu -5.06 -2.62 -10.17; Cu -5.06 -5.69 -8.95; Cu 1.26 2.71 -11.46; Cu -1.27 2.71 -11.46; Cu 6.32 3.93 -9.24; Cu 1.26 4.37 10.99; Cu -1.27 4.37 10.99; Cu 0.00 0.61 -11.88; Cu 1.26 -4.61 -11.03; Cu -1.27 -4.61 -11.03; Cu 1.26 -1.56 -11.94; Cu -1.27 -1.56 -11.94; Cu 0.00 -5.32 10.93; Cu 2.53 0.61 -11.88; Cu -2.53 0.61 -11.88; Cu 0.00 5.01 -11.12; Cu 6.32 5.54 8.90; Cu 3.79 2.71 -11.46; Cu -3.80 2.71 -11.46; Cu 3.79 4.37 10.99; Cu 2.53 -5.32 10.93; Cu -2.53 -5.32 10.93; Cu 2.53 5.01 -11.12; Cu -2.53 5.01 -11.12; Cu -3.80 -4.61 -11.03; Cu 3.79 -1.56 -11.94; Cu -3.80 -1.56 -11.94; Cu -6.32 -3.22 10.51; Cu 5.05 0.61 -11.88; Cu -5.06 -5.32 10.93; Cu 5.05 5.01 -11.12; Cu 6.32 4.37 10.99; Cu -6.32 -4.61 -11.03"}, "run_times": ["relaxations with the learned potential PET-MAD, which propose the guest's sites, 3 runs (108 to 248 atoms): 130 to 827 s each on 16 vCPUs (AMD EPYC).", "r²SCAN relaxation, 4 runs (108 to 109 atoms): 79 to 245 s each on 8 vCPUs (AMD EPYC).", "r²SCAN single point, with a search for lower electronic states, in the DFT code (108 atoms): 354 s on 16 vCPUs (AMD EPYC).", "r²SCAN single point, with a search for lower electronic states, in the DFT code, 6 runs (108 to 249 atoms): 29 to 106 s each on one H200.", "PBEsol stresses of the perfect crystal, for its lattice, in the DFT code (1 atoms): 4 s on 16 vCPUs (AMD EPYC).", "PBEsol single point, with a search for lower electronic states, in the DFT code, 2 runs (108 atoms): 319 to 324 s each on 8 vCPUs (AMD EPYC).", "RPBE stresses of the perfect crystal, for its lattice, in the DFT code (1 atoms): 5 s on 16 vCPUs (AMD EPYC).", "RPBE single point, with a search for lower electronic states, in the DFT code, 2 runs (108 atoms): 350 to 466 s each on 8 vCPUs (AMD EPYC).", "r²SCAN relaxation, 9 runs (248 to 249 atoms): 229 to 392 s each on 16 vCPUs (AMD EPYC, Intel Xeon).", "r²SCAN single point, with a search for lower electronic states, in the DFT code, 7 runs (248 atoms): 857 to 1,494 s each on 32 vCPUs (AMD EPYC, Intel Xeon).", "PBEsol single point, with a search for lower electronic states, in the DFT code, 4 runs (248 to 249 atoms): 38 to 56 s each on one H200.", "RPBE single point, with a search for lower electronic states, in the DFT code, 4 runs (248 to 249 atoms): 39 to 61 s each on one H200.", "r²SCAN relaxation, 5 runs (248 to 249 atoms): 18 to 28 s each on one H200."]}